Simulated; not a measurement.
{"reaction": "NbF5 + SiCl4 → NbClF4 + SiCl3F", "what": "Exchange of ligands in the gas: F on Nb changes places with Cl on the Si of SiCl4.", "about": "One reaction of two uncharged molecules in the gas. The first is a precursor for atomic layer or chemical vapour deposition, a fragment of one or the product of its earlier exchanges, and the other a co-reactant, etchant, by-product or radical that it may meet. Such reactions run where doses overlap, and are only analogues of those on a surface. The reaction was listed by rule, so the same pair may react faster in another way, and its molecules may never have been made. Each is taken as a monomer, though some, such as BH3 and many of Al's, dimerise. Formulas show which atoms are joined, and no multiple bonds.", "method": {"program": "PySCF 2.15.1, in Gaussian basis sets with density fitting. Elements beyond Kr have scalar-relativistic core potentials, and lighter ones no relativity.", "search": "The learned potential OrbMol-v2 searched each molecule's shapes, conformers and spins. It sought the path from random guesses with the bonds half made, and by drawing the free molecules together, and followed each saddle down on both sides. Isomers of one complex are taken to interconvert freely.", "structures": "The lowest few forms of each molecule and the lowest path's saddles were relaxed in ωB97X-D3(BJ), in def2-TZVP with def2-SVP on C and H. So were that path's intermediates, and the reactants' complex and the deepest one where the potential binds them by over 34 kJ/mol, in one whole spin. That functional also gave the harmonic vibrations (by finite differences), the dipoles, the Mayer bond orders and the Hirshfeld charges, whose free atoms are spherical, spin-restricted Hartree–Fock ones.", "energies": "Single points on those structures in def2-TZVPD, with no counterpoise correction. ωB97M-V is the main method, and each molecule has the spin that is lowest in it. Open shells are unrestricted, and so is a singlet saddle, pair's complex or molecule with a partly filled d shell, where ωB97X-D3(BJ) finds that lower. Those states were tested for stability only in that functional, from which the others start. The d⁰ molecules of Cr, Ru and Os were tested too, unless a doubt says otherwise, but are taken as open shells only where all four functionals prefer that by 8 kJ/mol or more, since exact exchange favours it. Other singlet molecules are restricted and untested. r²SCAN has no exact exchange, and usually puts barriers too low. Spin–orbit coupling is left out, but for the levels of free O, OH and halogen atoms, which are from separate first-order PBE0 runs in our DFT code.", "CCSD(T)": "On restricted Hartree–Fock orbitals with a frozen core, in def2-TZVPP, plus MP2's change on going to def2-QZVPP. It isn't extrapolated to a complete basis. Transition metals' outer s and p shells, and the d shells of Ga to Br and In to I, are correlated in these valence bases with no counterpoise correction, which overbinds their saddles and complexes (by up to 26 kJ/mol, or 39%, in a few tests in MP2).", "thermal_terms": "Ideal gases at 1 bar, of rigid rotors with unscaled harmonic vibrations, each in one conformer. The entropy of modes under about 100 cm⁻¹ is damped by Grimme's formula. All the methods share these terms.", "rates": "Transition-state theory from the free reactants over each saddle, with Eckart's tunnelling. That is in series with their meeting, as hard spheres 5 Å across, and with the products' parting, by detailed balance with such a meeting (or for a single product, with its falling apart at kT/h). They're forward rates, in the limit of high pressure, with any complex in a steady state. An error of 10 kJ/mol changes one eightfold at 300 °C. The shared entropies' error can be tenfold too, and isn't in the spread."}, "known_errors": ["Against measurements on small molecules, ωB97M-V missed three of our five marks. Its reaction enthalpies are off by 7 kJ/mol on average (8%) in 27 cases with no transition metal, which passed, and by 20 (24%) in 14 with one, which missed. Its 16 rates of abstraction are off threefold on average, which passed. Its 12 other rates are off twentyfold, and their changes between like cases by 106%, which missed. The worst are its only two of transition metals: Ti(NMe2)4 with NH3 is ten million times too slow, for no known reason, and Fe(CO)4 with H2, which changes spin, 20,000 times too fast. Its 20 activation energies are off by 7 kJ/mol (42%), which missed. In that order CCSD(T), which lacks that Ti case, is off by 6%, 16%, elevenfold, eightfold and 21%. Four more cases have no calculated rate. Nearly all the rates are of silanes and germanes, and none is of Mo, W, Ru, Rh or Ir, nor of an exchange between centres, a silylation, an addition to an oxo or a transfer of O.", "In 47 random cases with a rate, most of them small, a separate search from other random starts gave one over ten times higher in 1 (2%), by 300,000 times, and over ten times lower in 2.", "DFT refines only the potential's lowest saddle for a stage, unless that fails. "], "molecules": {"NbF5": {"spin": "singlet", "reacting_bonds": ["Nb–F 1.87 Å, order 0.93"], "charges_e": ["Nb +1.16"], "dipole_D": 0.01, "symmetry_number": 6}, "SiCl4": {"spin": "singlet", "reacting_bonds": ["Si–Cl 2.02 Å, order 1.25"], "charges_e": ["Si +0.34"], "dipole_D": 0.01, "symmetry_number": 12}, "NbClF4": {"spin": "singlet", "reacting_bonds": ["Nb–Cl 2.25 Å, order 1.12"], "charges_e": ["Nb +1.06"], "dipole_D": 0.76, "symmetry_number": 2}, "SiCl3F": {"spin": "singlet", "reacting_bonds": ["Si–F 1.58 Å, order 1.18"], "charges_e": ["Si +0.42"], "dipole_D": 0.54, "symmetry_number": 3}}, "reaction_enthalpy_at_298_K_kJ_mol": {"ωB97M-V": -20.5, "PW6B95-D3(BJ)": -25.3, "PBE0-D3(BJ)": -20.5, "r²SCAN-D4": -25.2, "CCSD(T)": -28.4, "range": "7.9 kJ/mol, 33% of their mean size", "signs": "agree"}, "of_which_zero_point_kJ_mol": 1.0, "reaction_entropy_at_298_K_J_mol_K": 19.2, "ωB97M-V_reaction_free_energy_at_1_bar_kJ_mol": {"100 °C": -27.7, "200 °C": -29.5, "300 °C": -31.3, "400 °C": -33.1}, "paths": [{"whole_spin": "singlet", "tries": 192, "path": "The lowest found. A lower one may exist.", "stages": [{"saddle_between": "the reactants' complex and the products' complex, by descents in DFT", "imaginary_mode_cm-1": "95i", "enthalpy_over_the_free_reactants_at_298_K_kJ_mol": {"ωB97M-V": 56.8, "PW6B95-D3(BJ)": 55.8, "PBE0-D3(BJ)": 63.7, "r²SCAN-D4": 58.6, "CCSD(T)": 58.5, "range": "7.9 kJ/mol, 13% of their mean size", "signs": "agree"}, "of_which_zero_point_kJ_mol": 2.4, "entropy_at_298_K_J_mol_K": -163.0, "parting": ["Nb–F 2.13 Å, order 0.32", "Si–Cl 2.38 Å, order 0.59"], "forming": ["Nb–Cl 2.48 Å, order 0.65", "Si–F 1.78 Å, order 0.67"], "charge_on_the_first_reactants_atoms_e": 0.04, "structure_Å": "Nb 0.00 0.00 0.00; F 0.26 1.46 1.11; F 1.35 1.01 -1.29; F 0.17 -1.36 -1.25; F -1.37 0.80 -0.90; F -0.77 -1.04 1.28; Cl 3.25 2.71 -0.10; Si 3.12 0.96 -1.11; Cl 3.24 1.16 -3.14; Cl 4.95 0.05 -0.84; Cl 2.36 -0.55 0.55"}]}], "rates": {"°C": [100, 200, 300, 400], "log10_rate_constant_cm3_per_molecule_and_s": {"ωB97M-V": [-23.0, -21.2, -20.0, -19.1], "PW6B95-D3(BJ)": [-22.8, -21.1, -19.9, -19.0], "PBE0-D3(BJ)": [-23.9, -21.9, -20.6, -19.6], "r²SCAN-D4": [-23.2, -21.4, -20.1, -19.2], "CCSD(T)": [-23.2, -21.4, -20.1, -19.2], "range": [1.1, 0.8, 0.7, 0.6]}, "ωB97M-V_log10_chance_per_collision": [-13.3, -11.6, -10.4, -9.6], "ωB97M-V_limited_at_300_°C_by": "a saddle", "ωB97M-V_tunnelling_factor_at_the_highest_saddle": [1.0, 1.0, 1.0, 1.0]}, "run_times": ["search over shapes, conformers and spins, with the learned potential OrbMol-v2, 4 runs (5 to 6 atoms): 10 to 25 s each on 4 vCPUs (AMD EPYC, Intel Xeon).", "ωB97X-D3(BJ) relaxations and vibrations, and single points in four functionals, in PySCF, 4 runs (5 to 6 atoms): 98 to 293 s each on 8 vCPUs (AMD EPYC).", "search for a reaction's path, with the learned potential OrbMol-v2, 2 runs (11 atoms): 140 to 372 s each on 16 vCPUs (Intel Xeon).", "ωB97X-D3(BJ) saddle search and vibrations, and single points in four functionals, in PySCF (11 atoms): 3,825 s on 16 vCPUs (AMD EPYC).", "CCSD(T) in a triple-zeta basis, and MP2 in that and a quadruple-zeta one, in PySCF (11 atoms): 5,524 s on 32 vCPUs (AMD EPYC).", "CCSD(T) in a triple-zeta basis, and MP2 in that and a quadruple-zeta one, in PySCF, 4 runs (5 to 6 atoms): 164 to 579 s each on 8 vCPUs (AMD EPYC)."]}